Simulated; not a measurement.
{"formula": "Pb3O2(TeO3)", "space_group": "Cmc2_1", "property": "band gap", "method": {"name": "HSE06, without phonons or spin–orbit coupling, but for the values that name the coupling", "program": "dft", "known_error": "In our tests on 150 semiconductors to which it gave 1 to 4 eV, HSE06 missed the measured gap by 0.3 eV on average, and was up to about 1 eV too narrow in ionic ones."}, "notes": ["HSE06's band edges were sought on its k-mesh, at points where the ground state's bands lie at or near their edges, and where its own levels pointed to a narrower gap. So a place that symmetry doesn't fix is usually taken from those bands, and is only rough.", "The change that spin–orbit coupling makes to the gap is from HSE06 made self-consistent with it.", "Coordinates of k are in the reciprocal axes of the conventional cell."], "structure": {"cell": {"a": 10.808, "b": 10.9, "c": 5.742}, "sites": [["Pb", "4a", 0, 0.1166, 0], ["Pb", "8b", 0.2404, 0.1116, 0.4913], ["Te", "4a", 0, 0.3737, 0.5546], ["O", "4a", 0, 0.2149, 0.4341], ["O", "8b", 0.1314, 0.004, 0.2242], ["O", "8b", 0.1332, 0.4394, 0.3849]], "relaxed_in": "r²SCAN+rVV10", "starting_structure": "a guess, made by putting other elements into another crystal's structure, and relaxing or resizing it with learned potentials"}, "values": {"band_gap_eV": 3.27, "gap_type": "indirect, but nearly direct", "valence_top_at": "Γ", "conduction_bottom_at": "near k = (0, 0, 0.3)", "least_direct_gap_eV": 3.3, "least_direct_gap_at": "near k = (0, 0, 0.3)", "band_gap_with_spin_orbit_eV": 3.25, "gap_type_with_spin_orbit": "indirect", "least_direct_gap_with_spin_orbit_eV": 3.28}, "ground_state": {"method": "r²SCAN+rVV10", "program": "dft", "energy_above_hull_meV_per_atom": 4, "band_gap_eV": 2.7, "band_gap_with_spin_orbit_eV": 2.68, "magnetic_order": "none"}, "run_times": {"this_property": ["HSE06 single point with band energies, 2 runs (18 atoms): 18 s (3×3×3 k-mesh, bands at 1 k-point) and 47 s (36 k-points, bands at 4 k-points) on 16 vCPUs (Intel Xeon).", "HSE06+SOC single point with band energies (18 atoms, 3×3×3 k-mesh, bands at 1 k-point): 4.6 min on 32 vCPUs (Intel Xeon).", "Together these used 2.7 vCPU-hours."]}}